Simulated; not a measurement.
{"subject": "Diffusion of W's own atoms along the Σ19 (116)[1-10] symmetric tilt boundary of W (bcc)", "series": ["Solutes and the host's own atoms diffusing along the Σ19 (116)[1-10] symmetric tilt boundary of W (bcc), in which the moving element changes", "Diffusion of the host's own atoms along grain boundaries of W (bcc), in which the boundary changes", "Diffusion of the host's own atoms along the Σ19 (116)[1-10] symmetric tilt boundary of metals, in which the host changes"], "method": "Plane-wave PAW r²SCAN, at a cutoff of 330 eV, with no spin–orbit coupling, zero-point energy, tunnelling or entropy. The periodic cell has 100 sites and one defect, 8.2 Å from its images. Its size is fixed, as are the atoms at its second boundary, 13.2 Å away. The perfect crystal's cell has 128 sites, and meshes that are about as dense. A learned potential proposed the defect's forms and the hops between them, some of several atoms at once, within about 4.5 Å of the boundary. An optimiser of ours then relaxed on r²SCAN's forces the forms that might be lowest, and the forms and saddles of the lowest routes, aiming at 0.03 eV/Å, on 6 k-points and with a Gaussian smearing of 0.25 eV. Those runs had no spin. Hops in which atoms pass from site to site in a ring round the cell were left out. Each relaxed hop was traced from end to end, in steps that move no atom by more than about 1 Å, so a short one may have no points but its ends and its top. No frequencies were calculated. Each energy is a single point on 33 k-points, with a search for lower electronic states, extrapolated from a smearing of 0.15 eV. There the program solves a few k-points and interpolates to the rest, and the search's trials take a coarser mesh. The other methods are such single points on r²SCAN's deciding structures, on 33 k-points, scaled to their own volume of W: PBEsol (330 eV, lengths × 0.9952) and RPBE (330 eV, lengths × 1.0091). Lengths, charges and moments are r²SCAN's. A route is a chain of hops that carries the defect on without end, at least partly along the named direction, and its migration barrier is its highest point over that defect's lowest form. An activation energy adds the cost of forming that defect, with the host's atoms taken from or given to the perfect crystal.", "known_errors": "In random cases without a gap, a second search, twice as hard and on another potential, changed the easiest direction's value by 0.03 eV on average (2% of the mean value), and by over 0.1 eV in 4 of 32, and the other direction's by 0.02 eV on average (1% of the mean value), and by over 0.1 eV in 3 of 32. In tests, mostly of metals' grain boundaries, a new search in a cell of about twice the area changed the easiest direction's value by 0.15 eV on average (8% of the mean value), and by over 0.1 eV in 7 of 12, and the other direction's by 0.13 eV on average (6% of the mean value), and by over 0.1 eV in 3 of 11. One ordered boundary or interface at 0 K isn't a real one, which is more disordered and has many routes.", "lab_check": "This sort missed its lab check, of activation energies in metals. Differences between guests in one metal were off by 0.41 eV, or 148% of their measured size. Differences between metals' self-diffusion were off by 0.50 eV, or 54% of their measured size. Most guests' measurements are of the triple product, which includes segregation, and were compared with the route's top over the guest in the perfect crystal. The median of three of our higher-energy boundaries stood for a polycrystal. Each was taken in its easiest direction, though a real polycrystal needs the harder ones too.", "clean_boundary": {"method": "r²SCAN", "crystal": "bcc", "sigma": 19, "disorientation_deg": 26.53, "energy_J_m2": 2.741, "excess_volume_A": 0.34, "work_of_separation_J_m2": 5.56, "roomiest_hole_radius_A": 2.26, "roomiest_hole_radius_in_the_bulk_A": 1.77, "repeat_in_coincidence_cells": 1, "found_by": "A search of 2,143 trials on interatomic potentials, ranked by the learned PET-MAD, varied the grains' slide, the boundary's number of atoms and its repeat, at the crystal's composition. r²SCAN relaxed the lowest candidates, and this is the lowest of those that ended soundly, or the simplest that ties with it."}, "doubts": ["Some of these results are doubtful; see the notes after them."], "in_the_perfect_crystal": [{"defect": "the W vacancy", "searched": {"PET-MAD": {"starts": 5, "forms": 1, "paths": 2}, "r²SCAN": {"forms": 1, "paths": 1}}, "forms": [{"form": "A", "emptiest_W_site_before_it_was_emptied": {"neighbours_A": {"W": [2.74, 2.74, 2.74, 2.74, 2.74, 2.74, 2.74, 2.74, 3.17, 3.17, 3.17, 3.17, 3.17, 3.17]}, "next_atom_beyond_those_A": 4.48, "Voronoi_volume_A3": 15.9}, "nearest_atom_to_that_site_now_A": 2.72, "over_the_lowest_form_eV": {"r²SCAN": 0.0}}], "formation_energy_eV": {"r²SCAN": 3.56, "PBEsol": 3.39, "RPBE": 3.18}, "main_hops": [{"hop": 1, "between_forms": ["A", "A"], "atoms_that_move_A": [["W", 2.7]], "W_at_the_top": {"neighbours_A": {"W": [2.67, 2.67, 2.67, 2.68, 2.68, 2.68]}, "next_atom_beyond_those_A": 3.37, "Voronoi_volume_A3": 19.6, "Bader_charge_e": 0.11}, "top_over_its_two_ends_eV": {"r²SCAN": [1.92, 1.92]}, "top_over_the_lowest_form_eV": {"r²SCAN": 1.92}}], "lowest_route_in_any_direction": {"hops_in_a_repeat": 1, "repeat_A": 2.74, "highest_hop": 1, "migration_barrier_eV": {"r²SCAN": 1.92, "PBEsol": 1.76, "RPBE": 1.69}}}, {"defect": "the W interstitial", "searched": {"PET-MAD": {"starts": 35, "forms": 3, "paths": 283}, "r²SCAN": {"forms": 3, "paths": 4, "further_tops_looked_at": 34}}, "forms": [{"form": "A", "W_atom_farthest_off_a_site": {"neighbours_A": {"W": [2.24, 2.29, 2.51, 2.64, 2.64, 2.77, 2.77]}, "next_atom_beyond_those_A": 3.02, "Voronoi_volume_A3": 14.1, "from_the_nearest_W_site_A": 1.12, "Bader_charge_e": -0.31}, "host_atoms_well_off_their_sites": 2, "over_the_lowest_form_eV": {"r²SCAN": 0.0}}, {"form": "B", "W_atom_farthest_off_a_site": {"neighbours_A": {"W": [2.23, 2.29, 2.51, 2.63, 2.64, 2.77, 2.78]}, "next_atom_beyond_those_A": 3.04, "Voronoi_volume_A3": 14.1, "from_the_nearest_W_site_A": 1.12, "Bader_charge_e": -0.31}, "host_atoms_well_off_their_sites": 2, "over_the_lowest_form_eV": {"r²SCAN": 0.0}}, {"form": "C", "W_atom_farthest_off_a_site": {"neighbours_A": {"W": [2.23, 2.29, 2.51, 2.63, 2.65, 2.76, 2.78]}, "next_atom_beyond_those_A": 3.02, "Voronoi_volume_A3": 14.1, "from_the_nearest_W_site_A": 1.12, "Bader_charge_e": -0.31}, "host_atoms_well_off_their_sites": 2, "over_the_lowest_form_eV": {"r²SCAN": 0.0}}], "formation_energy_eV": {"r²SCAN": 11.02, "PBEsol": 10.66, "RPBE": 10.24}, "main_hops": [{"hop": 1, "between_forms": ["C", "C"], "atoms_that_move_A": [["W", 1.17], ["W", 1.17], ["W", 0.89], ["W", 0.89]], "W_at_the_top": {"neighbours_A": {"W": [2.27, 2.27, 2.57, 2.57, 2.7, 2.7, 2.83, 2.84]}, "next_atom_beyond_those_A": 3.3, "Voronoi_volume_A3": 14.1, "Bader_charge_e": -0.35}, "top_over_its_two_ends_eV": {"r²SCAN": [0.07, 0.07]}, "top_over_the_lowest_form_eV": {"r²SCAN": 0.07}}], "lowest_route_in_any_direction": {"hops_in_a_repeat": 2, "repeat_A": 10.98, "highest_hop": 1, "migration_barrier_eV": {"r²SCAN": 0.07, "PBEsol": 0.03, "RPBE": 0.05}}}], "at_the_boundary": [{"defect": "the W vacancy", "searched": {"PET-MAD": {"starts": 49, "forms": 27, "paths": 147}, "r²SCAN": {"forms": 8, "paths": 5, "further_tops_looked_at": 4}}, "forms": [{"form": "A", "emptiest_W_site_before_it_was_emptied": {"height_A": 0.45, "neighbours_A": {"W": [2.58, 2.58, 2.64, 2.64, 2.65, 2.66, 2.66, 2.84, 2.94, 3.14, 3.14]}, "next_atom_beyond_those_A": 4.19, "Voronoi_volume_A3": 15.0}, "nearest_atom_to_that_site_now_A": 2.37, "over_the_lowest_form_eV": {"r²SCAN": 0.0}}, {"form": "B", "emptiest_W_site_before_it_was_emptied": {"height_A": 0.45, "neighbours_A": {"W": [2.58, 2.58, 2.64, 2.64, 2.65, 2.66, 2.66, 2.84, 2.94, 3.14, 3.14]}, "next_atom_beyond_those_A": 4.19, "Voronoi_volume_A3": 15.0}, "nearest_atom_to_that_site_now_A": 2.4, "over_the_lowest_form_eV": {"r²SCAN": 0.01}}, {"form": "C", "emptiest_W_site_before_it_was_emptied": {"height_A": 0.91, "neighbours_A": {"W": [2.63, 2.64, 2.64, 2.66, 2.67, 2.67, 2.76, 2.84, 3.0, 3.23, 3.23]}, "next_atom_beyond_those_A": 3.75, "Voronoi_volume_A3": 16.1}, "nearest_atom_to_that_site_now_A": 2.03, "host_atoms_well_off_their_sites": 1, "over_the_lowest_form_eV": {"r²SCAN": 0.03}}, {"form": "D", "emptiest_W_site_before_it_was_emptied": {"height_A": 1.85, "neighbours_A": {"W": [2.65, 2.66, 2.66, 2.66, 2.7, 2.7, 2.76, 2.91, 3.05, 3.2, 3.2, 3.27, 3.27]}, "next_atom_beyond_those_A": 4.29, "Voronoi_volume_A3": 16.1}, "nearest_atom_to_that_site_now_A": 1.73, "host_atoms_well_off_their_sites": 3, "over_the_lowest_form_eV": {"r²SCAN": 0.1}}, {"form": "E", "emptiest_W_site_before_it_was_emptied": {"height_A": 1.85, "neighbours_A": {"W": [2.65, 2.66, 2.66, 2.66, 2.7, 2.7, 2.76, 2.91, 3.05, 3.2, 3.2, 3.27, 3.27]}, "next_atom_beyond_those_A": 4.29, "Voronoi_volume_A3": 16.1}, "nearest_atom_to_that_site_now_A": 1.5, "host_atoms_well_off_their_sites": 8, "over_the_lowest_form_eV": {"r²SCAN": 0.23}}, {"form": "F", "emptiest_W_site_before_it_was_emptied": {"height_A": 3.23, "neighbours_A": {"W": [2.67, 2.71, 2.75, 2.76, 2.76, 2.76, 2.76, 2.77, 3.14, 3.14, 3.17, 3.17, 3.19]}, "next_atom_beyond_those_A": 4.29, "Voronoi_volume_A3": 16.2}, "nearest_atom_to_that_site_now_A": 1.46, "host_atoms_well_off_their_sites": 3, "over_the_lowest_form_eV": {"r²SCAN": 0.6}}, {"form": "G", "emptiest_W_site_before_it_was_emptied": {"height_A": 4.25, "neighbours_A": {"W": [2.69, 2.7, 2.75, 2.75, 2.75, 2.76, 2.77, 2.77, 3.15, 3.15, 3.17, 3.17, 3.18, 3.3]}, "next_atom_beyond_those_A": 4.37, "Voronoi_volume_A3": 15.9}, "nearest_atom_to_that_site_now_A": 1.54, "host_atoms_well_off_their_sites": 5, "over_the_lowest_form_eV": {"r²SCAN": 0.83}}], "formation_energy_eV": {"r²SCAN": 1.32, "PBEsol": 1.23, "RPBE": 1.2}, "main_hops": [{"hop": 1, "between_forms": ["E", "D"], "atoms_that_move_A": [["W", 1.66], ["W", 1.37], ["W", 1.08]], "W_at_the_top": {"height_A": 3.45, "neighbours_A": {"W": [2.54, 2.63, 2.72, 2.72, 2.76, 2.76, 2.79, 3.05, 3.07, 3.08]}, "next_atom_beyond_those_A": 3.64, "Voronoi_volume_A3": 16.8, "Bader_charge_e": -0.06}, "top_over_its_two_ends_eV": {"r²SCAN": [0.82, 0.95]}, "top_over_the_lowest_form_eV": {"r²SCAN": 1.06}}, {"hop": 2, "between_forms": ["C", "B"], "atoms_that_move_A": [["W", 2.25], ["W", 0.95]], "W_at_the_top": {"height_A": 0.23, "neighbours_A": {"W": [2.42, 2.43, 2.72, 2.79, 2.81, 2.87]}, "next_atom_beyond_those_A": 3.24, "Voronoi_volume_A3": 18.1, "Bader_charge_e": -0.09}, "top_over_its_two_ends_eV": {"r²SCAN": [1.05, 1.07]}, "top_over_the_lowest_form_eV": {"r²SCAN": 1.08}}, {"hop": 3, "between_forms": ["E", "D"], "atoms_that_move_A": [["W", 1.63], ["W", 1.36], ["W", 1.05]], "W_at_the_top": {"height_A": 1.68, "neighbours_A": {"W": [2.51, 2.61, 2.72, 2.72, 2.77, 2.77, 2.85, 3.06, 3.07, 3.07]}, "next_atom_beyond_those_A": 3.63, "Voronoi_volume_A3": 16.8, "Bader_charge_e": -0.05}, "top_over_its_two_ends_eV": {"r²SCAN": [1.05, 1.17]}, "top_over_the_lowest_form_eV": {"r²SCAN": 1.28}}], "lowest_route_along_[1-10]": {"hops_in_a_repeat": 2, "repeat_A": {"[1-10]": 4.48, "[33-1]": 0.0}, "highest_hop": 2, "migration_barrier_eV": {"r²SCAN": 1.08, "PBEsol": 1.04, "RPBE": 1.01}}, "lowest_route_along_[33-1]": {"hops_in_a_repeat": 2, "repeat_A": {"[1-10]": 0.0, "[33-1]": 6.91}, "highest_hop": 3}}, {"defect": "the W interstitial", "searched": {"PET-MAD": {"starts": 173, "forms": 15, "paths": 185}, "r²SCAN": {"forms": 11, "paths": 6, "further_tops_looked_at": 25}}, "forms": [{"form": "A", "W_atom_farthest_off_a_site": {"height_A": 0.49, "neighbours_A": {"W": [2.49, 2.58, 2.58, 2.6, 2.72, 2.8, 2.81]}, "next_atom_beyond_those_A": 3.11, "Voronoi_volume_A3": 16.6, "from_the_nearest_W_site_A": 1.36, "Bader_charge_e": -0.04}, "host_atoms_well_off_their_sites": 2, "over_the_lowest_form_eV": {"r²SCAN": 0.0}}, {"form": "B", "W_atom_farthest_off_a_site": {"height_A": 1.01, "neighbours_A": {"W": [2.5, 2.56, 2.59, 2.63, 2.71, 2.76, 2.86, 3.05]}, "next_atom_beyond_those_A": 3.24, "Voronoi_volume_A3": 16.6, "from_the_nearest_W_site_A": 1.44, "Bader_charge_e": -0.03}, "host_atoms_well_off_their_sites": 2, "over_the_lowest_form_eV": {"r²SCAN": 0.37}}, {"form": "C", "W_atom_farthest_off_a_site": {"height_A": 1.04, "neighbours_A": {"W": [2.5, 2.58, 2.58, 2.62, 2.72, 2.75, 2.85, 3.08]}, "next_atom_beyond_those_A": 3.18, "Voronoi_volume_A3": 16.5, "from_the_nearest_W_site_A": 1.44, "Bader_charge_e": -0.05}, "host_atoms_well_off_their_sites": 3, "over_the_lowest_form_eV": {"r²SCAN": 0.38}}, {"form": "D", "W_atom_farthest_off_a_site": {"height_A": 2.0, "neighbours_A": {"W": [2.5, 2.56, 2.6, 2.64, 2.71, 2.74, 2.88, 3.02]}, "next_atom_beyond_those_A": 3.27, "Voronoi_volume_A3": 16.6, "from_the_nearest_W_site_A": 1.4, "Bader_charge_e": -0.03}, "host_atoms_well_off_their_sites": 4, "over_the_lowest_form_eV": {"r²SCAN": 0.61}}, {"form": "E", "W_atom_farthest_off_a_site": {"height_A": 0.74, "neighbours_A": {"W": [2.38, 2.57, 2.59, 2.59, 2.62, 2.68, 2.78]}, "next_atom_beyond_those_A": 3.11, "Voronoi_volume_A3": 15.9, "from_the_nearest_W_site_A": 1.76, "Bader_charge_e": -0.16}, "host_atoms_well_off_their_sites": 1, "over_the_lowest_form_eV": {"r²SCAN": 1.25}}, {"form": "F", "W_atom_farthest_off_a_site": {"height_A": 0.24, "neighbours_A": {"W": [2.4, 2.55, 2.57, 2.61, 2.61, 2.64, 2.73, 3.09, 3.1]}, "next_atom_beyond_those_A": 3.62, "Voronoi_volume_A3": 15.7, "from_the_nearest_W_site_A": 1.99, "Bader_charge_e": -0.23}, "host_atoms_well_off_their_sites": 1, "over_the_lowest_form_eV": {"r²SCAN": 1.33}}, {"form": "G", "W_atom_farthest_off_a_site": {"height_A": 0.74, "neighbours_A": {"W": [2.42, 2.52, 2.57, 2.62, 2.62, 2.65, 2.7, 3.09, 3.09]}, "next_atom_beyond_those_A": 3.68, "Voronoi_volume_A3": 15.6, "from_the_nearest_W_site_A": 2.03, "Bader_charge_e": -0.24}, "host_atoms_well_off_their_sites": 3, "over_the_lowest_form_eV": {"r²SCAN": 1.4}}, {"form": "H", "W_atom_farthest_off_a_site": {"height_A": 0.16, "neighbours_A": {"W": [2.38, 2.56, 2.6, 2.6, 2.6, 2.64, 2.83, 3.1, 3.1]}, "next_atom_beyond_those_A": 3.49, "Voronoi_volume_A3": 15.9, "from_the_nearest_W_site_A": 1.88, "Bader_charge_e": -0.2}, "host_atoms_well_off_their_sites": 2, "over_the_lowest_form_eV": {"r²SCAN": 1.64}}, {"form": "I", "W_atom_farthest_off_a_site": {"height_A": 0.26, "neighbours_A": {"W": [2.63, 2.65, 2.73, 2.73, 2.75, 2.76, 2.83, 2.83]}, "next_atom_beyond_those_A": 3.15, "Voronoi_volume_A3": 16.0, "from_the_nearest_W_site_A": 1.67, "Bader_charge_e": -0.02}, "host_atoms_well_off_their_sites": 7, "over_the_lowest_form_eV": {"r²SCAN": 1.75}}], "formation_energy_eV": {"r²SCAN": 0.46, "PBEsol": 0.36, "RPBE": 0.34}, "main_hops": [{"hop": 1, "between_forms": ["A", "A"], "atoms_that_move_A": [["W", 1.99], ["W", 1.36], ["W", 1.36]], "W_at_the_top": {"height_A": 0.49, "neighbours_A": {"W": [2.46, 2.48, 2.54, 2.64, 2.66, 2.9, 2.9, 3.2, 3.2]}, "next_atom_beyond_those_A": 3.77, "Voronoi_volume_A3": 16.6, "Bader_charge_e": -0.34}, "top_over_its_two_ends_eV": {"r²SCAN": [1.34, 1.34]}, "top_over_the_lowest_form_eV": {"r²SCAN": 1.34}}, {"hop": 2, "between_forms": ["F", "A"], "atoms_that_move_A": [["W", 1.32], ["W", 1.04]], "W_at_the_top": {"height_A": 1.19, "neighbours_A": {"W": [2.47, 2.54, 2.68, 2.73, 2.85, 2.92, 3.01, 3.13]}, "next_atom_beyond_those_A": 3.2, "Voronoi_volume_A3": 17.8, "Bader_charge_e": -0.01}, "top_over_its_two_ends_eV": {"r²SCAN": [0.13, 1.47]}, "top_over_the_lowest_form_eV": {"r²SCAN": 1.47}}, {"hop": 3, "between_forms": ["F", "H"], "atoms_that_move_A": [["W", 1.21]], "W_at_the_top": {"height_A": 1.02, "neighbours_A": {"W": [2.58, 2.85, 3.04, 3.09, 3.09, 3.11, 3.11, 3.17, 3.18, 3.32, 3.35, 3.35]}, "next_atom_beyond_those_A": 3.49, "Voronoi_volume_A3": 20.7, "Bader_charge_e": 0.2}, "top_over_its_two_ends_eV": {"r²SCAN": [0.53, 0.22]}, "top_over_the_lowest_form_eV": {"r²SCAN": 1.86}}, {"hop": 4, "between_forms": ["I", "H"], "atoms_that_move_A": [["W", 1.36], ["W", 1.03], ["W", 1.03], ["W", 0.85]], "W_at_the_top": {"height_A": 2.19, "neighbours_A": {"W": [2.62, 2.64, 2.7, 2.7, 2.7, 2.71, 2.8, 3.05]}, "next_atom_beyond_those_A": 3.43, "Voronoi_volume_A3": 17.6, "Bader_charge_e": -0.09}, "top_over_its_two_ends_eV": {"r²SCAN": [0.58, 0.69]}, "top_over_the_lowest_form_eV": {"r²SCAN": 2.33}}, {"hop": 5, "between_forms": ["I", "A"], "atoms_that_move_A": [["W", 1.71], ["W", 1.66], ["W", 1.49], ["W", 1.37], ["W", 0.98], ["W", 0.96], ["W", 0.89], ["W", 0.83], ["W", 0.83]], "W_at_the_top": {"height_A": 2.62, "neighbours_A": {"W": [2.58, 2.62, 2.77, 2.78, 2.89, 3.08, 3.21, 3.21]}, "next_atom_beyond_those_A": 3.28, "Voronoi_volume_A3": 19.7, "Bader_charge_e": 0.17}, "top_over_its_two_ends_eV": {"r²SCAN": [1.18, 2.93]}, "top_over_the_lowest_form_eV": {"r²SCAN": 2.93}}], "lowest_route_along_[1-10]": {"hops_in_a_repeat": 1, "repeat_A": {"[1-10]": 4.48, "[33-1]": 0.0}, "highest_hop": 1, "migration_barrier_eV": {"r²SCAN": 1.34, "PBEsol": 1.27, "RPBE": 1.29}}, "lowest_route_along_[33-1]": {"hops_in_a_repeat": 4, "repeat_A": {"[1-10]": 4.48, "[33-1]": 6.91}, "highest_hop": 5, "migration_barrier_eV": {"r²SCAN": 2.93, "PBEsol": 2.93, "RPBE": 2.81}}}], "result": {"in the perfect crystal": {"carried_in_r²SCAN_by": "the W vacancy", "activation_energy_eV": {"r²SCAN": 5.49, "PBEsol": 5.15, "RPBE": 4.87}}, "along [1-10]": {"carried_in_r²SCAN_by": "the W interstitial", "activation_energy_eV": {"r²SCAN": 1.79, "PBEsol": 1.63, "RPBE": 1.63}}, "along [33-1]": {"carried_in_r²SCAN_by": "the W vacancy"}, "easiest_direction_less_the_perfect_crystal_eV": {"r²SCAN": -3.7, "PBEsol": -3.52, "RPBE": -3.24}, "log10_rates": {"about": "The common logarithm of (kT/h) exp(−E/kT), per second, with that activation energy as E. The prefactor is assumed, and entropies and correlation are left out, so it may be off by a few powers of ten.", "at_100_C": {"easiest direction": {"r²SCAN": -11.3, "PBEsol": -9.1, "RPBE": -9.1, "spread": 2.2}, "perfect crystal": {"r²SCAN": -61.3, "PBEsol": -56.7, "RPBE": -52.9, "spread": 8.4}}, "at_400_C": {"easiest direction": {"r²SCAN": -0.3, "PBEsol": 0.9, "RPBE": 0.9, "spread": 1.2}, "perfect crystal": {"r²SCAN": -28.0, "PBEsol": -25.4, "RPBE": -23.3, "spread": 4.7}}}}, "structures": {"of": "the W interstitial, at the boundary, relaxed in r²SCAN", "cell_A": [[4.4816, 6.9066, 0.0], [-4.4816, 6.9066, 0.0], [0.0, 0.0, 26.3751]], "boundary_at_z_A": 13.19, "symbols": "W W W W W W W W W W W W W W W W W W W W W W W W W W W W W W W W W W W W W W W W W W W W W W W W W W W W W W W W W W W W W W W W W W W W W W W W W W W W W W W W W W W W W W W W W W W W W W W W W W W W W", "lowest_form_A": [[3.36, 4.74, 0.91], [1.12, 0.14, 1.13], [3.36, 2.19, 1.66], [3.36, 4.65, 24.53], [1.12, 2.42, 25.36], [3.36, 0.31, 25.9], [1.12, 5.02, 25.92], [3.36, 11.64, 0.91], [1.12, 7.05, 1.13], [3.36, 9.09, 1.66], [3.36, 11.56, 24.53], [1.12, 9.33, 25.36], [3.36, 7.21, 25.9], [1.12, 11.92, 25.92], [1.12, 4.36, 2.29], [3.36, 6.61, 2.73], [1.12, 1.85, 3.21], [3.36, 4.01, 3.8], [1.12, 6.22, 4.26], [3.36, 1.48, 4.78], [1.12, 3.66, 5.29], [3.36, 5.84, 5.8], [1.12, 1.12, 6.3], [3.36, 3.3, 6.82], [1.12, 5.48, 7.32], [3.36, 0.76, 7.85], [1.12, 2.93, 8.32], [3.36, 5.11, 8.88], [1.12, 0.37, 9.38], [3.36, 2.62, 9.87], [1.02, 4.78, 10.37], [3.36, 6.74, 11.02], [1.08, 2.2, 11.26], [1.04, 6.72, 12.69], [3.36, 1.96, 12.7], [1.09, 2.19, 14.13], [3.36, 6.7, 14.35], [1.01, 4.75, 15.0], [3.36, 2.58, 15.52], [1.12, 0.33, 16.0], [3.36, 5.07, 16.49], [1.12, 2.88, 17.07], [3.36, 0.71, 17.53], [1.12, 5.43, 18.05], [3.36, 3.25, 18.56], [1.12, 1.06, 19.07], [3.36, 5.79, 19.58], [1.12, 3.6, 20.09], [3.36, 1.42, 20.61], [1.12, 6.15, 21.11], [3.36, 3.95, 21.59], [1.12, 1.78, 22.15], [3.36, 6.52, 22.64], [1.12, 4.29, 23.09], [3.36, 2.12, 23.74], [1.12, 0.01, 24.18], [1.12, 11.26, 2.29], [3.36, 13.52, 2.73], [1.12, 8.76, 3.21], [3.36, 10.92, 3.8], [1.12, 13.13, 4.26], [3.36, 8.39, 4.78], [1.12, 10.57, 5.29], [3.36, 12.75, 5.8], [1.12, 8.03, 6.3], [3.36, 10.2, 6.82], [1.12, 12.39, 7.32], [3.36, 7.64, 7.85], [1.12, 9.83, 8.32], [3.36, 12.03, 8.86], [1.12, 7.28, 9.38], [3.36, 9.47, 9.84], [1.22, 11.68, 10.37], [3.36, 13.81, 10.94], [1.16, 9.11, 11.26], [3.36, 11.36, 12.16], [1.2, 13.63, 12.69], [3.36, 8.73, 12.72], [1.15, 9.1, 14.13], [3.36, 13.74, 14.4], [1.24, 11.66, 15.0], [3.36, 9.45, 15.55], [1.12, 7.24, 16.0], [3.36, 11.99, 16.53], [1.12, 9.79, 17.07], [3.36, 7.59, 17.52], [1.12, 12.34, 18.05], [3.36, 10.15, 18.57], [1.12, 7.97, 19.07], [3.36, 12.7, 19.58], [1.12, 10.51, 20.09], [3.36, 8.32, 20.61], [1.12, 13.05, 21.11], [3.36, 10.85, 21.59], [1.12, 8.68, 22.15], [3.36, 13.43, 22.65], [1.12, 11.2, 23.09], [3.36, 9.03, 23.74], [1.12, 6.91, 24.18], [2.12, 4.38, 12.7], [4.61, 4.38, 12.7]], "top_of_the_easiest_route_A": [[3.36, 4.74, 0.91], [1.12, 0.14, 1.13], [3.36, 2.19, 1.66], [3.36, 4.65, 24.53], [1.12, 2.42, 25.36], [3.36, 0.31, 25.9], [1.12, 5.02, 25.92], [3.36, 11.64, 0.91], [1.12, 7.05, 1.13], [3.36, 9.09, 1.66], [3.36, 11.56, 24.53], [1.12, 9.33, 25.36], [3.36, 7.21, 25.9], [1.12, 11.92, 25.92], [1.12, 4.36, 2.29], [3.36, 6.61, 2.73], [1.12, 1.85, 3.21], [3.36, 4.01, 3.8], [1.12, 6.22, 4.25], [3.36, 1.48, 4.77], [1.12, 3.67, 5.28], [3.36, 5.85, 5.8], [1.12, 1.13, 6.3], [3.36, 3.3, 6.81], [1.12, 5.48, 7.31], [3.35, 0.75, 7.84], [1.12, 2.95, 8.32], [3.35, 5.12, 8.87], [1.12, 0.38, 9.38], [3.35, 2.59, 9.83], [1.12, 4.79, 10.43], [3.38, 6.86, 10.97], [1.12, 2.3, 11.29], [1.12, 6.69, 12.67], [3.43, 1.95, 12.69], [1.12, 2.27, 14.09], [3.38, 6.83, 14.39], [1.12, 4.75, 14.93], [3.35, 2.55, 15.55], [1.12, 0.34, 15.98], [3.35, 5.08, 16.51], [1.12, 2.89, 17.06], [3.35, 0.7, 17.54], [1.12, 5.43, 18.06], [3.36, 3.24, 18.57], [1.12, 1.06, 19.07], [3.36, 5.79, 19.58], [1.12, 3.6, 20.09], [3.36, 1.42, 20.62], [1.12, 6.14, 21.12], [3.36, 3.95, 21.6], [1.12, 1.78, 22.16], [3.36, 6.52, 22.65], [1.12, 4.29, 23.09], [3.36, 2.12, 23.74], [1.12, 0.01, 24.18], [1.12, 11.26, 2.29], [3.36, 13.52, 2.73], [1.12, 8.76, 3.2], [3.36, 10.92, 3.8], [1.12, 13.13, 4.25], [3.36, 8.39, 4.77], [1.12, 10.57, 5.28], [3.36, 12.75, 5.8], [1.12, 8.03, 6.29], [3.36, 10.21, 6.81], [1.12, 12.4, 7.3], [3.37, 7.66, 7.84], [1.12, 9.82, 8.28], [3.37, 12.03, 8.87], [1.12, 7.26, 9.35], [3.37, 9.5, 9.83], [1.12, 11.66, 10.26], [3.34, 13.77, 10.97], [1.12, 9.05, 11.18], [4.01, 11.36, 12.69], [1.12, 13.75, 12.66], [3.29, 8.86, 12.69], [1.12, 9.02, 14.2], [3.34, 13.74, 14.4], [1.12, 11.61, 15.12], [3.37, 9.46, 15.56], [1.12, 7.22, 16.02], [3.37, 11.98, 16.51], [1.12, 9.77, 17.1], [3.37, 7.61, 17.54], [1.12, 12.34, 18.07], [3.36, 10.15, 18.57], [1.12, 7.97, 19.08], [3.36, 12.69, 19.58], [1.12, 10.5, 20.1], [3.36, 8.32, 20.62], [1.12, 13.05, 21.12], [3.36, 10.85, 21.6], [1.12, 8.68, 22.16], [3.36, 13.43, 22.65], [1.12, 11.2, 23.09], [3.36, 9.03, 23.74], [1.12, 6.91, 24.18], [2.7, 4.46, 12.69], [5.6, 4.3, 12.7]]}, "notes_on_the_results": {"doubts": ["For the W interstitial, at the boundary: at its highest point along [33-1] the two sides have sheared by 0.4 Å, which one defect couldn't do to a wide boundary, so that barrier may depend on the cell's width.", "For the W interstitial, at the boundary: its highest hop along [33-1] moves 9 atoms at once, by 10.7 Å in all, in a cell only 8.2 Å wide, so its barrier may depend on that width."]}, "run_times": ["search for forms and paths on the learned potential PET-MAD, 3 runs (99 to 129 atoms): 28 to 899 s each on 16 vCPUs (AMD EPYC, Intel Xeon).", "r²SCAN relaxations of forms, paths and saddles in the DFT code, 38 runs (99 to 129 atoms): 114 to 1,799 s each on 8 vCPUs (AMD EPYC, Intel Xeon).", "search for forms and paths on the learned potential PET-MAD, 25 runs (99 to 129 atoms): 2 to 5,157 s each on 8 vCPUs (AMD EPYC, AMD EPYC 9755, Intel Xeon).", "r²SCAN single point, with a search for lower electronic states, in the DFT code, 25 runs (99 to 101 atoms): 516 to 2,828 s each on 8 vCPUs (Intel Xeon).", "PBEsol stresses of the perfect crystal, for its lattice, in the DFT code (1 atoms): 4 s on 16 vCPUs (AMD EPYC).", "PBEsol single point, with a search for lower electronic states, in the DFT code, 8 runs (99 to 101 atoms): 340 to 1,832 s each on 8 vCPUs (AMD EPYC, Intel Xeon).", "RPBE stresses of the perfect crystal, for its lattice, in the DFT code (1 atoms): 5 s on 16 vCPUs (AMD EPYC).", "RPBE single point, with a search for lower electronic states, in the DFT code, 8 runs (99 to 101 atoms): 351 to 1,805 s each on 8 vCPUs (AMD EPYC, Intel Xeon).", "r²SCAN single point, with a search for lower electronic states, in the DFT code, 4 runs (127 to 129 atoms): 28 to 35 s each on one H200.", "PBEsol single point, with a search for lower electronic states, in the DFT code, 3 runs (127 to 129 atoms): 13 to 17 s each on one H200.", "RPBE single point, with a search for lower electronic states, in the DFT code, 3 runs (127 to 129 atoms): 14 to 21 s each on one H100.", "r²SCAN relaxations of forms, paths and saddles in the DFT code, 8 runs (129 atoms): 10 to 138 s each on one H100.", "force constants on the learned potential PET-MAD, from which DFT's optimiser starts, 3 runs (129 atoms): 36 to 66 s each on 8 vCPUs (AMD EPYC 9755).", "r²SCAN single point, with a search for lower electronic states, in the DFT code, 2 runs (129 atoms): 32 s each on one H100.", "PBEsol single point, with a search for lower electronic states, in the DFT code, 2 runs (129 atoms): 17 to 19 s each on one H100.", "RPBE single point, with a search for lower electronic states, in the DFT code, 2 runs (129 atoms): 13 to 16 s each on one H200.", "r²SCAN single point, with a search for lower electronic states, in the DFT code (128 atoms): 241 s on 16 vCPUs (AMD EPYC).", "PBEsol single point, with a search for lower electronic states, in the DFT code (128 atoms): 88 s on 16 vCPUs (AMD EPYC).", "RPBE single point, with a search for lower electronic states, in the DFT code (128 atoms): 81 s on 16 vCPUs (AMD EPYC)."]}